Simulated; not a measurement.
{"material": "Fm-3m VN(100) on P-1 Nb₂Se₉(001)", "family": "metals on semiconductors and insulators", "design": {"substrate": "Nb2Se9", "film": "VN", "fit": 1}, "method": "Our DFT code. r²SCAN+rVV10 with PAW at 480 eV and a dipole correction, on two stoichiometric slabs that meet at one interface, in vacuum. A metal's slab is about 12 Å thick, and another's about 18 to 22 Å, or less in the densest crystals. The learned potential PET-MAD, with D3, thins the strained film, relaxes each slab's far face, and searches the placings of a few stored endings. It moves a magnetic metal, and some other magnets, only as a whole, and those thin as a usual metal does. For up to three pairs of endings, DFT then relaxes up to 6 Å on each side of the interface, with the rest of the film rigid, and the same atoms of each slab alone. The values are those of the pair with the highest work of separation less the cost of its two cuts, which is the potential's less what the bare slabs gain in DFT. Band edges are the unstrained bulk crystals' in HSE06, plus spin–orbit shifts from r²SCAN in VASP where an element is as heavy as Cu (in a magnet, only with Se, Br, Te or I). They are lined up by the atoms' potentials in each slab's middle, and followed to the interface along any field there. Where a metal's carriers enter r²SCAN's own bands, they are read just behind the relaxed atoms. The crystals were relaxed once beforehand in VASP's r²SCAN+rVV10, and PET-MAD ranked their faces.", "check_against_measurements": {"summary": "The barriers were compared with published measurements on 249 pairs, whatever face was measured and with a pair's two barriers related by its measured gap, and were 0.45 eV off for electrons and 0.53 for holes (root mean square), with the largest misses on wide gaps. Their differences between two substrates under one metal beat predicting none, though for electrons only narrowly without the gaps of over 5 eV, but those between two metals on one substrate didn't: they were 0.44 eV off against 0.38, though 70% of those measured at 0.2 eV or more had the right sign. The works were compared with those of 62 pairs, mostly from liquid drops on ceramics or glass and then raised by 28% (the median by which the solid metals' calculated surface energies exceed their liquids' measured surface tensions), and were 0.76 J/m² too high on average, most of all on nitrides, SiC and diamond, and their differences were worse than predicting none (1.04 against 0.54 J/m²). The dipole is unchecked. Where two metals' barriers were calculated to differ by 0.65 eV or more, the measured difference was typically a third of that, so a ranking of metals is the calculation's, and may not hold in real contacts. The 25 electron barriers that were calculated at 0.6 eV or less, with 1.5 eV or more for holes, were 0.5 eV too low on average. About a fifth of the library was added after this comparison: most of its magnets, ordered alloys and semimetals, every crystal of over 24 atoms, and those with Pr, Nd or a noble gas. Eleven electron barriers with those metals, seven of them Cr's, were then 0.77 eV off, or 0.43 without Cr on BN, which was 2.2 eV too low. Three more were stopped unfinished.", "properties": {"electron barrier": {"bar": "missed, with an error in a change of substrate of 0.63 eV, against a bar of 0.40 and 1.31 for predicting no change", "least_change_taken_as_resolved": "0.65 eV"}, "hole barrier": {"bar": "missed, with an error in a change of substrate of 0.80 eV, against a bar of 0.40 and 1.71 for predicting no change", "least_change_taken_as_resolved": "0.8 eV"}}, "failed": {"a barrier's change between two metals on one substrate": "an error of 0.44 eV, against a bar of 0.40 and 0.38 for predicting no change", "work of separation": "an error in a change of 1.04 J/m², against a bar of 0.45 and 0.54 for predicting no change"}}, "known_limit": "Against measurements of liquid metals on crystals with a gap, this method's works of separation did worse than predicting no change. They are those of ideal, clean faces, and can be many times the measured ones, above all on diamond, SiC and nitrides.", "no_result": "In the learned potential PET-MAD the two crystals' atoms mix at once, so the search found no abrupt interface.", "run_times": ["r²SCAN+rVV10 potentials and edges of a bulk crystal in our DFT code (22 atoms): 24 s on 16 vCPUs (AMD EPYC).", "HSE06 band edges of a bulk crystal in our DFT code (22 atoms): 25 s on 60 vCPUs (AMD EPYC)."]}